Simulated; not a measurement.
{"material": "RhSi", "structure_type": "B20", "space_group": "P2_13 (198)", "method": "Plane-wave PAW DFT, on a perfect, fully ordered crystal. r²SCAN, PBEsol and RPBE each relaxed it at 0 K within its space group, and searched its primitive cell for a lower electronic or magnetic state. Each keeps its own lattice. The main method is r²SCAN, whose lattice and moments any further method takes, with no such search. Spin–orbit coupling is left out unless it's named. The values are thermal means at 295 K over the interpolated bands' Fermi surface, of both spins. ρλ is the resistivity times the mean free path if every state has the same path, and at equal specularity and reflection a lower one usually means that walls and grain boundaries cost less. Its mean is that of the mean conductivity. The ballistic conductance is per area of the named plane. Sheets are counted in the double-zone scheme where the space group sticks bands together. These values have no lab check of their own.", "conventional_cell_by_method": {"r²SCAN": {"a_A": 4.6829}, "PBEsol": {"a_A": 4.673}, "RPBE": {"a_A": 4.742}}, "primitive_cell_in_r²SCAN": {"vectors_A": [[4.6829, 0.0, 0.0], [0.0, 4.6829, 0.0], [0.0, 0.0, 4.6829]], "fractional_sites": [["Si", 0.158, 0.342, 0.658], ["Si", 0.342, 0.658, 0.158], ["Si", 0.658, 0.158, 0.342], ["Si", 0.842, 0.842, 0.842], ["Rh", 0.8474, 0.6526, 0.3474], ["Rh", 0.6526, 0.3474, 0.8474], ["Rh", 0.3474, 0.8474, 0.6526], ["Rh", 0.1526, 0.1526, 0.1526]]}, "by_method": {"r²SCAN": {"rho_lambda_1e-16_ohm_m2": 76.5, "ballistic_conductance_1e15_S_m2": {"(001)": 0.0954, "(110)": 0.0981, "(111)": 0.0997, "mean over all planes": 0.0981}, "area_of_both_spins_per_A2": 4.0, "mean_speed_1e5_m_s": 3.32, "states_per_eV_and_atom": 0.125}, "PBEsol": {"rho_lambda_1e-16_ohm_m2": 74.9, "ballistic_conductance_1e15_S_m2": {"(001)": 0.0974, "(110)": 0.1, "(111)": 0.102, "mean over all planes": 0.1}, "area_of_both_spins_per_A2": 4.08, "mean_speed_1e5_m_s": 3.18, "states_per_eV_and_atom": 0.132}, "RPBE": {"rho_lambda_1e-16_ohm_m2": 72.5, "ballistic_conductance_1e15_S_m2": {"(001)": 0.101, "(110)": 0.103, "(111)": 0.104, "mean over all planes": 0.103}, "area_of_both_spins_per_A2": 4.22, "mean_speed_1e5_m_s": 3.02, "states_per_eV_and_atom": 0.148}, "r²SCAN with spin–orbit coupling": {"rho_lambda_1e-16_ohm_m2": 78.1, "ballistic_conductance_1e15_S_m2": {"(001)": 0.093, "(110)": 0.0961, "(111)": 0.0978, "mean over all planes": 0.096}, "area_of_both_spins_per_A2": 3.91, "mean_speed_1e5_m_s": 3.3, "states_per_eV_and_atom": 0.124}, "LAK": {"rho_lambda_1e-16_ohm_m2": 77.5, "ballistic_conductance_1e15_S_m2": {"(001)": 0.0942, "(110)": 0.0968, "(111)": 0.0983, "mean over all planes": 0.0967}, "area_of_both_spins_per_A2": 3.94, "mean_speed_1e5_m_s": 3.35, "states_per_eV_and_atom": 0.123}, "TASK": {"rho_lambda_1e-16_ohm_m2": 76.9, "ballistic_conductance_1e15_S_m2": {"(001)": 0.0948, "(110)": 0.0975, "(111)": 0.0992, "mean over all planes": 0.0975}, "area_of_both_spins_per_A2": 3.97, "mean_speed_1e5_m_s": 3.58, "states_per_eV_and_atom": 0.117}, "HSE06": {"rho_lambda_1e-16_ohm_m2": 93.4, "ballistic_conductance_1e15_S_m2": {"(001)": 0.0782, "(110)": 0.0804, "(111)": 0.0812, "mean over all planes": 0.0803}, "area_of_both_spins_per_A2": 3.27, "mean_speed_1e5_m_s": 3.71, "states_per_eV_and_atom": 0.0988}}, "mean_rho_lambda": {"range_across_methods_as_percent_of_their_mean": 27.0, "over_copper's_in_the_same_functional": {"r²SCAN": 11.6, "PBEsol": 11.5, "RPBE": 10.5, "r²SCAN with spin–orbit coupling": 11.9, "LAK": 11.8, "TASK": 11.7, "HSE06": 14.2}}, "sheets_in_r²SCAN_at_0_K_with_at_least_1_percent_of_the_area": [{"copies": 1, "form": "closed, around holes", "percent_of_the_area": 51.0, "mean_speed_1e5_m_s": 1.83}, {"copies": 2, "form": "closed, around electrons", "percent_of_the_area": 48.0, "mean_speed_1e5_m_s": 4.78}], "percent_of_the_projected_states_within_0.1_eV_of_the_Fermi_level_in_r²SCAN": {"Si s": 3, "Si p": 24, "Si d": 1, "Rh s": 4, "Rh p": 2, "Rh d": 66}, "run_times": ["r²SCAN relaxation of the crystal, with a search for lower electronic states, in the DFT code (8 atoms): 59 s on 16 vCPUs (AMD EPYC).", "PBEsol relaxation of the crystal, with a search for lower electronic states, in the DFT code (8 atoms): 27 s on 32 vCPUs (AMD EPYC).", "RPBE relaxation of the crystal, with a search for lower electronic states, in the DFT code (8 atoms): 31 s on 32 vCPUs (AMD EPYC).", "r²SCAN Fermi surface, in the DFT code (8 atoms): 16 s on 16 vCPUs (AMD EPYC).", "PBEsol Fermi surface, in the DFT code (8 atoms): 10 s on 16 vCPUs (AMD EPYC).", "RPBE Fermi surface, in the DFT code (8 atoms): 8 s on 16 vCPUs (AMD EPYC).", "r²SCAN with spin–orbit coupling Fermi surface, in the DFT code (8 atoms): 22 s on 16 vCPUs (AMD EPYC).", "LAK Fermi surface, in the DFT code (8 atoms): 10 s on 16 vCPUs (AMD EPYC).", "TASK Fermi surface, in the DFT code (8 atoms): 12 s on 16 vCPUs (AMD EPYC).", "HSE06 Fermi surface, in the DFT code (8 atoms): 30 s on 16 vCPUs (AMD EPYC)."]}